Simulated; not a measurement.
{"formula": "KFePd3O8", "space_group": "Cm", "property": "effective masses", "method": {"name": "r²SCAN without spin–orbit coupling or phonons, as the bare bands' conductivity masses, averaged over each edge's carriers at 300 K", "program": "The DFT code and BoltzTraP2 26.3.1"}, "notes": ["A carrier's mass is the harmonic mean over directions.", "The distance to the next band is the least at one k-point, among the states within 0.1 eV of the edge.", "The moments are held in their order, which a real crystal may have lost at 300 K. Another order, even of nearly the same energy, can halve or double a heavy mass.", "Values are capped at 50 mₑ. A heavier mass is only rough, and the interpolation's noise can make it far too light.", "The remaining notes are on the crystal's structure and ground state.", "r²SCAN can choose the wrong magnetic order, or give one to a crystal that really has none."], "caution": "Some of these results are doubtful; see the notes after them.", "structure": {"cell": {"a": 13.875, "b": 3.061, "c": 9.614, "beta": 131.64}, "sites": [["K", "2a", 0, 0, 0], ["Fe", "2a", 0.3352, 0, 0.1847], ["Pd", "2a", 0.1363, 0, 0.4648], ["Pd", "2a", 0.6585, 0, 0.8148], ["Pd", "2a", 0.851, 0, 0.5296], ["O", "2a", 0.0395, 0, 0.7425], ["O", "2a", 0.2837, 0, 0.9216], ["O", "2a", 0.3489, 0, 0.3963], ["O", "2a", 0.3359, 0, 0.6546], ["O", "2a", 0.6566, 0, 0.3469], ["O", "2a", 0.6105, 0, 0.5679], ["O", "2a", 0.7067, 0, 0.0604], ["O", "2a", 0.9489, 0, 0.2571]], "relaxed_in": "r²SCAN", "starting_structure": "a guess, made by putting other elements into another crystal's structure, and relaxing or resizing it with learned potentials"}, "values": {"electron_mass_mₑ": 4.8, "electron_masses_by_direction_mₑ": {"along c": 2.3, "along b": 5.8, "normal to the bc plane": "over 50"}, "electron_density_of_states_mass_mₑ": 8.6, "effective_density_of_conduction_states_at_300_K_per_cm3": 6.4e+20, "distance_to_the_next_conduction_band_of_its_spin_eV": 0.03, "hole_mass_mₑ": 4.5, "hole_masses_by_direction_mₑ": {"along b": 1.6, "at 3° from the normal to the bc plane": 18, "at 3° from c": "over 50"}, "hole_density_of_states_mass_mₑ": 8.1, "effective_density_of_valence_states_at_300_K_per_cm3": 5.8e+20, "distance_to_the_next_valence_band_of_its_spin_eV": 0.34}, "ground_state": {"method": "r²SCAN", "program": "dft", "energy_above_hull_meV_per_atom": 0, "magnetic_order": "antiferromagnetic"}, "notes_on_the_results": {"notes": ["Electrons: 2.32 mₑ along c, 5.81 along b and 53 normal to the bc plane, with a harmonic mean of 4.83. Their density-of-states mass, with all bands and valleys, is 8.62 mₑ. At the edge's own wavevector, the next band of its spin lies 0.17 eV higher. Among the states within 0.1 eV of the edge, that vertical distance falls to about 0.03 eV.", "Holes: 1.65 mₑ along b, 18.4 at 3° from the normal to the bc plane and 72 at 3° from c, with a harmonic mean of 4.45. Their density-of-states mass, with all bands and valleys, is 8.09 mₑ. At the edge's own wavevector, the next band of its spin lies 0.52 eV lower. Among the states within 0.1 eV of the edge, that vertical distance falls to about 0.34 eV.", "The gap of these bands, 0.66 eV, is well under HSE06's, 1.99, but HSE06 can overstate the gaps of such compounds, so either may be the nearer.", "The magnetic cell is twice as large as the crystal's primitive cell. That folds the bands, so the next band can be the same one, brought from another wavevector.", "The remaining notes are on the crystal's structure and ground state.", "The crystal's relaxation moved far from the starting structure.", "Without a U, the gap in r²SCAN of a compound with moments on an open d shell can be several times too narrow."], "on_the_method": {"known_error": "We have no test on magnets or on bands as narrow as its electrons' and holes', whose masses depend strongly on the functional, and whose real carriers often hop as small polarons."}}, "run_times": {"this_property": ["r²SCAN single point with band energies, 6 runs (26 atoms, 140 k-points, spin-polarised): from 1.7 min (bands at 1 k-point) to 7.0 min (bands at 320 k-points) on 16 vCPUs (Intel Xeon), summing to 24 min.", "BoltzTraP2, band interpolation and Boltzmann transport (26 atoms, 14 bands, 427 irreducible k-points): 13 s on 4 vCPUs (AMD EPYC).", "Together these used 6.4 vCPU-hours."]}}